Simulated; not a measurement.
{"material": "Pnnm In₄Te₃(010) on Fm-3m SnTe(110)", "family": "junctions of semiconductors and insulators", "design": {"substrate": "SnTe", "film": "In4Te3", "fit": 1}, "method": "One abrupt interface between two stoichiometric slabs in vacuum, at 0 K, with the film strained to the substrate. Indices are on the axes of each space group's standard setting. Each crystal was relaxed beforehand in r²SCAN+rVV10 in VASP. The learned potential PET-MAD ranked its faces and endings, and with D3 chose the arrangement, and but for magnetic metals and some other magnets set the film's thinning and inner displacements and each slab's far face, which DFT holds as they are. r²SCAN+rVV10 in our DFT code (PAW, 480 eV, dipole correction) relaxed up to 6 Å on each side of the interface, and the same atoms of each slab alone, for up to three pairs of endings. The values are those of the pair with the highest work of separation less the cost of its two cuts, which is the potential's less what the bare slabs gain in DFT. Band edges are those of the unstrained bulk crystals in HSE06, plus any spin–orbit shift, lined up by the atoms' potentials in each slab's middle, and followed to the interface along any field there. The spin–orbit shifts of SnTe are HSE06's own, on that build. They're how far the whole zone's edges move, against the mean potential, when the coupling is turned on. The spin–orbit shifts of In₄Te₃ are from r²SCAN in VASP. For In₄Te₃, VASP's first run ended with a residual of over 0.02 in its density, so the shifts are a second's, which left the kinetic energy's density unmixed.", "check_against_measurements": {"summary": "The valence offsets were compared with published measurements on 103 pairs, whatever face was measured, and the conduction offsets on 40, many of them derived from measured gaps. They were 0.91 and 0.93 eV off (root mean square). Half of the valence offsets were within 0.38 eV, but 19 missed by over 1 eV, and the worst by 3.9 eV. Sorted afterwards, those with a face that is said to be made neutral by a partly filled plane, or with a warning of a field, did no better than predicting no change, and those with a gap of over 6 eV were about 1.2 eV off. The work and the dipole are unchecked. About a fifth of the library was added after this comparison: most of its magnets, ordered alloys and semimetals, every crystal of over 24 atoms, and those with Pr, Nd or a noble gas.", "properties": {"valence offset": {"bar": "missed, with a mean error in a change of 0.92 eV, against a bar of 0.35 and 1.76 for predicting no change", "least_change_taken_as_resolved": "0.95 eV"}, "conduction offset": {"bar": "missed, with a mean error in a change of 0.70 eV, against a bar of 0.35 and 1.42 for predicting no change", "least_change_taken_as_resolved": "0.95 eV"}}}, "known_limit": "Our DFT code often warns that a k-mesh, which is shifted off Γ, lacks the crystal's symmetry. For 107 bulk crystals with that warning, the HSE06 gaps were within 0.1 eV of VASP's. Its effect on the slabs is untested.", "warnings": ["Only those faces of In₄Te₃ that have small cells were tried, so it may have one of lower energy.", "Nothing tests how far the two crystals would react in time, or whether this interface could be grown. Other faces, endings or oxygen contents can give very different values."], "caution": "Some of these results are doubtful; see the notes after them.", "substrate": {"formula": "SnTe", "space_group": "Fm-3m", "lattice_lengths_A": [6.337, 6.337, 6.337], "face": "(110)", "cells_in_the_ending": 1, "outer_planes_before_relaxing": "SnTe, SnTe at 2.2 Å", "on_the_relaxed_bare_face": "each element's outermost atom lies at a depth of 0.0 Å for Te and 0.2 Å for Sn", "hse06_gap_eV": null, "r2scan_rvv10_gap_without_spin_orbit_coupling_eV": 0.06, "spin_orbit_coupling_included": true, "bare_ionisation_energy_eV": null, "bare_electron_affinity_eV": null}, "film": {"formula": "In4Te3", "space_group": "Pnnm", "lattice_lengths_A": [12.834, 15.778, 4.45], "face": "(010)", "cells_in_the_ending": 1, "outer_planes_before_relaxing": "InTe, In at 1.8 Å, Te at 2.7 Å", "on_the_relaxed_bare_face": "each element's outermost atom lies at a depth of 0.0 Å for Te and 0.3 Å for In", "note": "The lattice lengths are the unstrained crystal's, and the bare levels the strained film's.", "hse06_gap_eV": 0.45, "r2scan_rvv10_gap_without_spin_orbit_coupling_eV": 0.36, "spin_orbit_coupling_included": true, "bare_ionisation_energy_eV": 4.55, "bare_electron_affinity_eV": 4.1}, "fit": "1 cell of In₄Te₃(010) on 2 of SnTe(110), with [001] along [1-10], in 56.8 Å² and 82 atoms; the film is strained by +0.7% and −1.2% in the plane and +0.3% along its normal", "values": {"valence_offset_eV": null, "conduction_offset_eV": null, "work_of_separation_J_per_m2": 0.39, "shortest_distance_across_A": 3.22, "interface_dipole_eV": 0.09, "alignment": null}, "standard_errors": {}, "definitions": {"valence_offset_eV": "The film's valence edge less the substrate's.", "conduction_offset_eV": "The film's conduction edge less the substrate's.", "work_of_separation_J_per_m2": "The energy to part the interface into two relaxed slabs, with the film still strained.", "shortest_distance_across_A": "The shortest distance between an atom of the substrate and one of the film.", "interface_dipole_eV": "How far joining raises the film's levels against the substrate's, from where a common vacuum level puts them."}, "search": ["the learned potential PET-MAD, with D3's dispersion, relaxed 32 placings, and has a work of separation of 0.40 J/m² for this one", "SnTe ends, before relaxing and in one cell of its face, in SnTe, SnTe at 2.2 Å", "In₄Te₃ ends, before relaxing and in one cell of its face, in InTe, In at 1.8 Å, Te at 2.7 Å"], "other_endings": [], "bonding": "shortest distance across 3.22 Å (In–Te, the film's atom first); contacts within 1.17 times their covalent radii and 0.7 Å of both atoms' shortest: In–Te 3.5 per nm² at 3.22 Å", "structure": {"cell_A": [[4.481, 0.0, 0.0], [0.0, 12.674, 0.0], [0.0, 0.0, 61.44]], "symbols": "Sn Te Sn Te Sn Te Sn Te Sn Te Sn Te Sn Te Sn Te Sn Te Sn Te Sn Te Sn Te Sn Te Sn Te Sn Te Sn Te Sn Te Sn Te Sn Te Sn Te Te In In Te In In Te Te In In Te Te In In In In Te Te In In Te Te In In Te Te In In In In Te Te In In Te Te In In Te In In Te", "substrate_atoms": 40, "positions_from_the_learned_potential_A": [[2.24, 3.33, 6.63], [2.24, 6.26, 6.54], [0.0, 12.67, 8.57], [4.48, 3.12, 8.64], [2.24, 3.17, 11.02], [2.24, 0.0, 11.02], [0.0, 6.34, 13.26], [0.0, 3.17, 13.26], [2.24, 3.17, 15.5], [2.24, 0.0, 15.5], [0.0, 0.0, 17.74], [0.0, 3.17, 17.74], [2.24, 3.17, 19.98], [2.24, 6.34, 19.98], [0.01, 0.05, 22.14], [0.0, 3.15, 22.15], [2.24, 3.13, 24.71], [2.24, 12.62, 24.45], [0.01, 0.09, 26.56], [4.47, 3.03, 26.74], [2.24, 9.67, 6.63], [2.24, 12.6, 6.54], [0.0, 6.33, 8.57], [4.48, 9.46, 8.64], [2.24, 9.51, 11.02], [2.24, 6.34, 11.02], [0.0, 12.67, 13.26], [0.0, 9.51, 13.26], [2.24, 9.51, 15.5], [2.24, 6.34, 15.5], [0.0, 6.34, 17.74], [0.0, 9.51, 17.74], [2.24, 9.51, 19.98], [2.24, 12.67, 19.98], [0.0, 6.32, 22.11], [4.48, 9.47, 22.15], [2.25, 9.53, 24.45], [2.24, 6.28, 24.65], [4.48, 6.42, 26.65], [4.48, 9.42, 26.58], [4.46, 5.87, 54.9], [4.46, 2.76, 54.49], [2.22, 5.91, 53.16], [2.22, 3.15, 52.16], [2.22, 7.31, 50.75], [4.46, 3.22, 50.21], [2.23, 12.25, 50.34], [4.46, 5.94, 49.38], [2.22, 9.67, 49.21], [4.47, 0.75, 48.88], [4.46, 9.42, 47.35], [2.22, 3.14, 47.05], [2.22, 6.26, 46.97], [4.46, 12.15, 46.41], [4.46, 3.07, 45.27], [2.22, 8.96, 44.71], [2.22, 12.09, 44.63], [4.46, 5.81, 44.32], [4.46, 1.59, 42.92], [2.22, 5.63, 42.47], [4.46, 9.31, 42.27], [2.22, 2.97, 41.49], [4.46, 11.97, 41.3], [2.22, 7.91, 40.84], [2.22, 12.15, 39.44], [4.46, 5.75, 39.13], [4.46, 2.63, 39.04], [2.22, 9.41, 38.49], [2.22, 5.82, 37.35], [4.46, 12.6, 36.79], [4.46, 9.48, 36.71], [2.22, 3.07, 36.41], [2.22, 7.14, 34.89], [4.46, 3.35, 34.58], [2.22, 12.21, 34.37], [4.47, 5.9, 33.44], [2.22, 9.51, 33.39], [4.46, 0.96, 33.09], [4.46, 9.42, 31.5], [4.47, 12.19, 30.72], [2.24, 9.13, 28.9], [2.23, 12.3, 28.92]], "relaxed_positions_A": [[2.24, 3.33, 6.63], [2.24, 6.26, 6.54], [0.0, 12.67, 8.57], [4.48, 3.12, 8.64], [2.24, 3.17, 11.02], [2.24, 0.0, 11.02], [0.0, 6.34, 13.26], [0.0, 3.17, 13.26], [2.24, 3.17, 15.5], [2.24, 0.0, 15.5], [0.0, 0.0, 17.74], [0.0, 3.17, 17.74], [2.24, 3.17, 19.98], [2.24, 6.34, 19.98], [0.0, 0.14, 22.16], [-0.0, 3.16, 22.19], [2.24, 3.18, 24.73], [2.24, 12.66, 24.44], [-0.0, 0.17, 26.55], [4.48, 3.11, 26.78], [2.24, 9.67, 6.63], [2.24, 12.6, 6.54], [0.0, 6.33, 8.57], [4.48, 9.46, 8.64], [2.24, 9.51, 11.02], [2.24, 6.34, 11.02], [0.0, 12.67, 13.26], [0.0, 9.51, 13.26], [2.24, 9.51, 15.5], [2.24, 6.34, 15.5], [0.0, 6.34, 17.74], [0.0, 9.51, 17.74], [2.24, 9.51, 19.98], [2.24, 12.67, 19.98], [0.0, 6.39, 22.12], [4.48, 9.46, 22.15], [2.24, 9.57, 24.44], [2.24, 6.33, 24.65], [4.48, 6.51, 26.67], [4.48, 9.49, 26.55], [4.47, 5.9, 54.88], [4.47, 2.79, 54.47], [2.23, 5.94, 53.13], [2.23, 3.17, 52.13], [2.23, 7.34, 50.72], [4.47, 3.25, 50.18], [2.24, 12.27, 50.32], [4.47, 5.97, 49.36], [2.23, 9.7, 49.18], [4.48, 0.78, 48.86], [4.47, 9.44, 47.33], [2.23, 3.17, 47.03], [2.23, 6.29, 46.94], [4.47, 12.18, 46.39], [4.47, 3.1, 45.25], [2.23, 8.99, 44.69], [2.23, 12.12, 44.61], [4.47, 5.84, 44.3], [4.47, 1.62, 42.89], [2.23, 5.66, 42.45], [4.47, 9.34, 42.25], [2.23, 3.0, 41.47], [4.47, 12.0, 41.27], [2.23, 7.94, 40.82], [2.23, 12.18, 39.42], [4.47, 5.78, 39.1], [4.47, 2.66, 39.02], [2.23, 9.43, 38.47], [2.23, 5.85, 37.33], [4.47, 12.62, 36.76], [4.47, 9.51, 36.69], [2.23, 3.1, 36.39], [2.23, 7.11, 34.83], [4.47, 3.35, 34.57], [2.23, 12.19, 34.33], [4.47, 5.87, 33.38], [2.23, 9.5, 33.36], [4.47, 0.98, 33.07], [4.47, 9.4, 31.46], [4.47, 12.17, 30.71], [2.24, 9.0, 28.82], [2.23, 12.15, 28.89]], "largest_force_eV_per_A": 0.039}, "notes_on_the_results": {"warnings": ["Over the whole zone, and with spin–orbit coupling, HSE06 leaves SnTe next to no gap, so it has no band edges to line up."], "why_null": "Values of hse06_gap_eV, bare_ionisation_energy_eV, bare_electron_affinity_eV, valence_offset_eV, conduction_offset_eV and alignment that aren't known to be sound are left out."}, "run_times": ["structure search with the learned potential PET-MAD and D3 (82 atoms): 204 s on 16 vCPUs (AMD EPYC).", "r²SCAN+rVV10 potentials and edges of a bulk crystal in our DFT code, 2 runs (2 to 28 atoms): 4 to 22 s each on 16 vCPUs (AMD EPYC, Intel Xeon).", "HSE06 band edges of a bulk crystal in our DFT code (2 atoms): 4 s on 16 vCPUs (AMD EPYC).", "HSE06 band edges of a bulk crystal in our DFT code (28 atoms): 15 s on 60 vCPUs (AMD EPYC).", "r²SCAN+rVV10 relaxation of a slab in our DFT code, 3 runs (40 to 82 atoms): 53 to 338 s each on 16 vCPUs (Intel Xeon).", "r²SCAN+rVV10 single point of a slab in our DFT code, 3 runs (40 to 82 atoms): 36 to 130 s each on 16 vCPUs (Intel Xeon).", "HSE06 band edges of SnTe, at listed points and over the zone, in our DFT code (2 atoms): 7 s on 16 vCPUs (AMD EPYC).", "HSE06 band edges of SnTe over the zone, without and with spin–orbit coupling, each started from r²SCAN, in our DFT code (2 atoms): 16 s on 16 vCPUs (Intel Xeon).", "HSE06 band edges of In₄Te₃, at listed points and over the zone, in our DFT code (28 atoms): 37 s on 16 vCPUs (Intel Xeon)."]}